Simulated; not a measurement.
{"formula": "La2Al2GeS8", "space_group": "Cmc2_1", "property": "orbital make-up of the electronic states", "method": {"name": "r²SCAN, with Löwdin's projections of the states", "program": "our DFT code", "known_error": "In our tests on 61 crystals, our DFT code and VASP agreed within 0.05 eV on a centre and 1 point on a share nine times in ten, but another choice of orbitals often changes a share by 10 to 60% of itself, and typically moves a centre by 0.1 eV, or by 0.3 for an early metal's d and 0.7 for a metal's p."}, "notes": ["Our DFT code projects the states on free atoms' orbitals, made orthogonal by Löwdin's method, and our own script averages over energy, so counts and shares are approximate.", "A shell's centre is the mean energy of the middle 80% of its filled states, over all its element's atoms, and its marks are the means around their 10% and 90% points. Its count includes its share of the bonds, so a formally empty shell has one too.", "Energies are from the valence-band top, and states are counted down to −12 eV, or −17 for La 5d, Al 3p, Ge 4s, Ge 4p and S 3p. A shell may have gaps between its marks, so its centre is a mean and needn't be a level. Weight in a distant band can pull a mark far out, and the centre too.", "The shares of the highest filled and the lowest empty state are means over any states that are degenerate with them. Those within 0.3 eV can differ, since a flatter band nearby can outweigh that state.", "The rest of the states lies in shells that aren't named, such as most elements' outer s, or in no orbital, as between the atoms. Most metals' empty p shells aren't projected on, so their neighbours' counts and shares take in part of that weight.", "The d shell of La is wide enough to take in part of the neighbours' states, so its weight in the filled states can be too high.", "The f shell of La is empty in the free atom, so its count is mixed in from other states, and its weight in the filled states depends much on the projection.", "r²SCAN puts the empty f levels of La too low, so their share of the lowest empty states can be too high.", "The remaining notes are on the crystal's structure and ground state.", "The gap in r²SCAN is typically 20 to 30% too narrow, by our tests."], "structure": {"cell": {"a": 17.71, "b": 5.822, "c": 11.518}, "sites": [["La", "8b", 0.1381, 0.0388, 0], ["Al", "8b", 0.1937, 0.4937, 0.2923], ["Ge", "4a", 0, 0.4215, 0.726], ["S", "4a", 0, 0.2035, 0.5706], ["S", "4a", 0, 0.2334, 0.8921], ["S", "8b", 0.0919, 0.3101, 0.2235], ["S", "8b", 0.1902, 0.1327, 0.7423], ["S", "8b", 0.1916, 0.4642, 0.4835]], "relaxed_in": "r²SCAN", "starting_structure": "a guess, made by putting other elements into another crystal's structure, and relaxing or resizing it with learned potentials"}, "values": {"filled_shells": {"La 5d": {"electrons_per_atom": 1.6, "centre_eV": null, "lower_mark_eV": null, "upper_mark_eV": -1.0}, "La 4f": {"electrons_per_atom": 0.2, "centre_eV": -1.47, "lower_mark_eV": -4.1, "upper_mark_eV": -0.5}, "Al 3p": {"electrons_per_atom": 1.6, "centre_eV": null, "lower_mark_eV": null, "upper_mark_eV": -2.1}, "Ge 4s": {"electrons_per_atom": 1.2, "centre_eV": -9.85, "lower_mark_eV": -13.9, "upper_mark_eV": -6.4}, "Ge 4p": {"electrons_per_atom": 2.1, "centre_eV": null, "lower_mark_eV": null, "upper_mark_eV": -2.4}, "S 3p": {"electrons_per_atom": 4.7, "centre_eV": -2.25, "lower_mark_eV": -4.9, "upper_mark_eV": -0.7}}, "shares_within_0.3_eV_of_the_valence_band_top_percent": {"S 3p": 93, "La 5d": 3, "La 4f": 2, "the rest": 1}, "shares_within_0.3_eV_of_the_conduction_band_bottom_percent": {"S 3p": 26, "Ge 4s": 21, "La 5d": 18, "La 4f": 17, "Al 3p": 4, "Ge 4p": 1, "the rest": 13}, "shares_of_the_highest_filled_state_percent": {"S 3p": 95, "La 4f": 3, "La 5d": 1, "the rest": 1}, "shares_of_the_lowest_empty_state_percent": {"La 5d": 32, "S 3p": 21, "Ge 4s": 18, "La 4f": 7, "Al 3p": 6, "the rest": 16}}, "ground_state": {"method": "r²SCAN", "program": "our DFT code", "energy_above_hull_meV_per_atom": 0, "magnetic_order": "none"}, "notes_on_the_results": {"notes": ["Part of La 5d lies far down, among the s bands, which pull its lower mark down to −11.3 eV, and can pull its centre too, which comes out at −3.20 eV, so neither is given as a value.", "Part of Al 3p lies far down, among the s bands, which pull its lower mark down to −13.2 eV, and can pull its centre too, which comes out at −6.80 eV, so neither is given as a value.", "Part of Ge 4p lies far down, among the s bands, which pull its lower mark down to −12.3 eV, and can pull its centre too, which comes out at −6.06 eV, so neither is given as a value."]}, "run_times": {"this_property": ["Our DFT code, r²SCAN single point with density of states (26 atoms, 75 k-points, 500-point k-mesh for the density of states): 2.1 min on 16 vCPUs (AMD EPYC)."]}}